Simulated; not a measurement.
{"material": "P6₃/mmc MoSe₂(0001) on P2₁/c SrNb₂O₆(101)", "family": "junctions of semiconductors and insulators", "design": {"substrate": "SrNb2O6", "film": "MoSe2", "fit": 1}, "method": "One abrupt interface between two stoichiometric slabs in vacuum, at 0 K, with the film strained to the substrate. Indices are on the axes of each space group's standard setting. Each crystal was relaxed beforehand in r²SCAN+rVV10 in VASP. The learned potential PET-MAD ranked its faces and endings, and with D3 chose the arrangement, and but for magnetic metals and some other magnets set the film's thinning and inner displacements and each slab's far face, which DFT holds as they are. r²SCAN+rVV10 in our DFT code (PAW, 480 eV, dipole correction) relaxed up to 6 Å on each side of the interface, and the same atoms of each slab alone, for up to three pairs of endings. The values are those of the pair with the highest work of separation less the cost of its two cuts, which is the potential's less what the bare slabs gain in DFT. Band edges are those of the unstrained bulk crystals in HSE06, plus any spin–orbit shift from r²SCAN in VASP, lined up by the atoms' potentials in each slab's middle, and followed to the interface along any field there.", "check_against_measurements": {"summary": "The valence offsets were compared with published measurements on 103 pairs, whatever face was measured, and the conduction offsets on 40, many of them derived from measured gaps. They were 0.91 and 0.93 eV off (root mean square). Half of the valence offsets were within 0.38 eV, but 19 missed by over 1 eV, and the worst by 3.9 eV. Sorted afterwards, those with a face that is said to be made neutral by a partly filled plane, or with a warning of a field, did no better than predicting no change, and those with a gap of over 6 eV were about 1.2 eV off. The work and the dipole are unchecked. About a fifth of the library was added after this comparison: most of its magnets, ordered alloys and semimetals, every crystal of over 24 atoms, and those with Pr, Nd or a noble gas.", "properties": {"valence offset": {"bar": "missed, with a mean error in a change of 0.92 eV, against a bar of 0.35 and 1.76 for predicting no change", "least_change_taken_as_resolved": "0.95 eV"}, "conduction offset": {"bar": "missed, with a mean error in a change of 0.70 eV, against a bar of 0.35 and 1.42 for predicting no change", "least_change_taken_as_resolved": "0.95 eV"}}}, "warnings": ["Only those faces of SrNb₂O₆ that have small cells were tried, so it may have one of lower energy.", "Nothing tests how far the two crystals would react in time, or whether this interface could be grown. Other faces, endings or oxygen contents can give very different values."], "caution": "Some of these results are doubtful; see the notes after them.", "substrate": {"formula": "SrNb2O6", "space_group": "P2_1/c", "lattice_lengths_A": [7.688, 5.586, 11.003], "face": "(101)", "cells_in_the_ending": 1, "outer_planes_before_relaxing": "O, O₂ at 0.6 Å, Nb₂O₂ at 1.0 Å, SrO at 1.5 Å (the cut goes through a plane of O₂, and leaves it partly filled, with O)", "on_the_relaxed_bare_face": "each element's outermost atom lies at a depth of 0.0 Å for O, 1.4 Å for Sr and 1.5 Å for Nb", "hse06_gap_eV": 4.51, "r2scan_rvv10_gap_without_spin_orbit_coupling_eV": 3.51, "spin_orbit_coupling_included": true, "bare_ionisation_energy_eV": 8.46, "bare_electron_affinity_eV": 3.95}, "film": {"formula": "MoSe2", "space_group": "P6_3/mmc", "lattice_lengths_A": [3.31, 3.31, 13.126], "face": "(0001)", "cells_in_the_ending": 1, "outer_planes_before_relaxing": "Se, Mo at 1.7 Å", "on_the_relaxed_bare_face": "each element's outermost atom lies at a depth of 0.0 Å for Se and 1.7 Å for Mo", "note": "The lattice lengths are the unstrained crystal's, and the bare levels the strained film's.", "hse06_gap_eV": 1.4, "r2scan_rvv10_gap_without_spin_orbit_coupling_eV": 1.0, "spin_orbit_coupling_included": true, "bare_ionisation_energy_eV": 5.37, "bare_electron_affinity_eV": 3.97}, "fit": "8 cells of MoSe₂(0001) on 1 of SrNb₂O₆(101), with [1-100] along [010], in 75.2 Å² and 204 atoms; the film is strained by +1.7% and −2.6% in the plane and +0.5% along its normal", "values": {"valence_offset_eV": 2.81, "conduction_offset_eV": -0.3, "work_of_separation_J_per_m2": 0.29, "shortest_distance_across_A": 2.88, "interface_dipole_eV": -0.28, "alignment": "straddling (type I), with the lower conduction edge in MoSe₂ and the higher valence edge in MoSe₂"}, "standard_errors": {}, "definitions": {"valence_offset_eV": "The film's valence edge less the substrate's.", "conduction_offset_eV": "The film's conduction edge less the substrate's.", "work_of_separation_J_per_m2": "The energy to part the interface into two relaxed slabs, with the film still strained.", "shortest_distance_across_A": "The shortest distance between an atom of the substrate and one of the film.", "interface_dipole_eV": "How far joining raises the film's levels against the substrate's, from where a common vacuum level puts them."}, "search": ["the learned potential PET-MAD, with D3's dispersion, relaxed 32 placings, and has a work of separation of 0.37 J/m² for this one", "SrNb₂O₆ ends, before relaxing and in one cell of its face, in O, O₂ at 0.6 Å, Nb₂O₂ at 1.0 Å, SrO at 1.5 Å (the cut goes through a plane of O₂, and leaves it partly filled, with O)", "MoSe₂ ends, before relaxing and in one cell of its face, in Se, Mo at 1.7 Å"], "other_endings": [], "bonding": "shortest distance across 2.88 Å (Se–O, the film's atom first); contacts within 1.17 times their covalent radii and 0.7 Å of both atoms' shortest: none", "structure": {"cell_A": [[5.586, 0.0, 0.0], [0.0, 13.462, 0.0], [0.0, 0.0, 57.6]], "symbols": "O O O O Nb O Nb Sr O O Sr Nb O Nb O O O O O O O O Nb O Nb Sr O O Sr Nb O Nb O O O O O O O O Nb O Nb Sr O O Sr Nb O Nb O O O O O O O O Nb O Nb Sr O O Sr Nb O Nb O O O O O O O O Nb O Nb Sr O O Sr Nb O Nb O O O O O O O O Nb O Nb Sr O O Sr Nb O Nb O O O O Se Mo Se Se Mo Se Se Mo Se Se Mo Se Se Mo Se Se Mo Se Se Mo Se Se Mo Se Se Mo Se Se Mo Se Se Mo Se Se Mo Se Se Mo Se Se Mo Se Se Mo Se Se Mo Se Se Mo Se Se Mo Se Se Mo Se Se Mo Se Se Mo Se Se Mo Se Se Mo Se Se Mo Se Se Mo Se Se Mo Se Se Mo Se Se Mo Se Se Mo Se Se Mo Se Se Mo Se Se Mo Se", "substrate_atoms": 108, "positions_from_the_learned_potential_A": [[3.03, 0.46, 6.59], [4.66, 6.92, 7.01], [0.66, 4.1, 7.43], [3.69, 10.93, 7.53], [2.61, 1.32, 8.03], [1.75, 8.81, 7.62], [0.17, 7.81, 8.09], [2.81, 5.28, 8.01], [3.66, 2.92, 8.08], [0.7, 1.45, 8.27], [5.27, 12.52, 8.52], [2.9, 9.95, 8.75], [4.67, 8.91, 9.1], [5.56, 3.25, 8.82], [0.96, 6.52, 9.15], [3.14, 0.13, 9.34], [1.52, 11.08, 9.45], [4.48, 4.79, 9.76], [1.3, 3.92, 10.02], [3.95, 11.17, 10.25], [2.47, 8.63, 10.54], [4.81, 2.1, 10.64], [0.23, 5.6, 10.93], [0.78, 13.23, 10.86], [2.58, 12.29, 10.96], [0.18, 9.73, 11.29], [4.84, 7.16, 11.38], [2.07, 6.02, 11.57], [3.04, 3.6, 11.74], [5.39, 0.97, 11.97], [3.58, 13.45, 12.06], [2.94, 7.65, 12.04], [2.0, 11.12, 12.3], [5.4, 4.56, 12.41], [1.23, 2.04, 12.67], [4.02, 9.25, 12.99], [1.57, 8.47, 13.1], [4.36, 2.21, 13.42], [0.18, 13.16, 13.68], [3.59, 6.59, 13.79], [2.64, 10.11, 14.02], [2.01, 4.27, 14.05], [0.19, 3.32, 14.09], [2.6, 0.67, 14.37], [3.55, 11.69, 14.55], [0.76, 10.55, 14.68], [5.39, 8.1, 14.86], [2.99, 5.45, 15.15], [4.8, 4.5, 15.18], [5.43, 12.12, 15.21], [0.8, 2.18, 15.44], [2.98, 9.07, 15.55], [1.57, 6.56, 15.81], [4.36, 0.3, 16.14], [1.22, 12.99, 16.24], [4.02, 6.73, 16.56], [2.61, 4.22, 16.82], [4.79, 11.11, 16.93], [0.15, 1.17, 17.17], [0.78, 8.79, 17.19], [2.6, 7.84, 17.23], [0.2, 5.19, 17.52], [4.83, 2.74, 17.69], [2.04, 1.6, 17.82], [2.99, 12.62, 18.0], [5.39, 9.97, 18.29], [3.58, 9.02, 18.32], [2.95, 3.18, 18.35], [2.0, 6.7, 18.58], [5.4, 0.13, 18.69], [1.23, 11.08, 18.95], [4.02, 4.82, 19.28], [1.57, 4.04, 19.38], [4.36, 11.25, 19.7], [0.2, 8.73, 19.99], [3.59, 2.16, 20.08], [2.66, 5.63, 20.33], [2.01, 13.31, 20.29], [0.2, 12.32, 20.4], [2.55, 9.68, 20.63], [3.52, 7.27, 20.82], [0.74, 6.12, 21.0], [5.42, 3.53, 21.07], [3.02, 0.98, 21.39], [4.83, 0.07, 21.51], [5.37, 7.68, 21.45], [0.75, 11.18, 21.75], [3.13, 4.64, 21.84], [1.66, 2.09, 22.15], [4.25, 9.37, 22.4], [1.09, 8.51, 22.63], [4.08, 2.17, 22.95], [2.45, 13.05, 22.9], [4.64, 6.75, 23.23], [0.01, 10.03, 23.56], [0.9, 4.35, 23.23], [2.7, 3.34, 23.6], [0.38, 0.74, 23.9], [4.83, 11.83, 24.21], [1.93, 10.37, 24.29], [2.79, 8.01, 24.41], [5.45, 5.46, 24.26], [3.87, 4.44, 24.74], [2.9, 11.98, 24.3], [1.89, 2.42, 24.88], [5.0, 9.14, 24.97], [1.04, 6.35, 25.28], [2.15, 12.96, 25.55], [0.0, 6.26, 51.01], [0.92, 4.58, 49.36], [0.0, 6.26, 47.7], [0.92, 4.57, 44.4], [0.01, 6.26, 42.74], [0.92, 4.57, 41.07], [5.58, 6.26, 37.81], [0.91, 4.57, 36.15], [5.58, 6.26, 34.49], [0.93, 4.6, 31.16], [0.01, 6.26, 29.5], [0.91, 4.55, 27.86], [0.0, 9.63, 51.01], [0.92, 7.94, 49.36], [0.0, 9.62, 47.7], [0.92, 7.94, 44.4], [0.01, 9.62, 42.74], [0.92, 7.94, 41.07], [5.58, 9.62, 37.81], [0.91, 7.94, 36.15], [5.58, 9.62, 34.49], [0.93, 7.93, 31.18], [0.01, 9.64, 29.55], [0.92, 7.98, 27.87], [2.8, 7.94, 51.01], [3.71, 6.26, 49.36], [2.8, 7.94, 47.7], [3.72, 6.26, 44.4], [2.8, 7.94, 42.74], [3.72, 6.26, 41.07], [2.79, 7.94, 37.81], [3.7, 6.26, 36.15], [2.79, 7.94, 34.49], [3.72, 6.26, 31.16], [2.8, 7.95, 29.52], [3.71, 6.27, 27.83], [0.0, 12.99, 51.01], [0.92, 11.31, 49.36], [0.0, 12.99, 47.7], [0.92, 11.3, 44.4], [0.01, 12.99, 42.74], [0.92, 11.3, 41.07], [5.58, 12.99, 37.81], [0.91, 11.3, 36.15], [5.58, 12.99, 34.49], [0.93, 11.3, 31.23], [0.03, 13.0, 29.58], [0.93, 11.32, 27.91], [2.8, 11.31, 51.01], [3.71, 9.62, 49.36], [2.8, 11.31, 47.7], [3.72, 9.62, 44.4], [2.8, 11.3, 42.74], [3.72, 9.62, 41.07], [2.79, 11.3, 37.81], [3.7, 9.62, 36.15], [2.79, 11.3, 34.49], [3.72, 9.62, 31.2], [2.81, 11.31, 29.57], [3.72, 9.66, 27.89], [0.0, 2.89, 51.01], [0.92, 1.21, 49.36], [0.0, 2.89, 47.7], [0.92, 1.21, 44.4], [0.01, 2.89, 42.74], [0.92, 1.21, 41.07], [5.58, 2.89, 37.81], [0.91, 1.21, 36.15], [5.58, 2.89, 34.49], [0.93, 1.24, 31.21], [0.0, 2.9, 29.53], [0.92, 1.2, 27.89], [2.8, 1.21, 51.01], [3.71, 12.99, 49.36], [2.8, 1.21, 47.7], [3.72, 12.99, 44.4], [2.8, 1.21, 42.74], [3.72, 12.99, 41.07], [2.79, 1.21, 37.81], [3.7, 12.99, 36.15], [2.79, 1.21, 34.49], [3.72, 13.01, 31.22], [2.81, 1.22, 29.55], [3.76, 12.99, 27.94], [2.8, 4.58, 51.01], [3.71, 2.89, 49.36], [2.8, 4.58, 47.7], [3.72, 2.89, 44.4], [2.8, 4.57, 42.74], [3.72, 2.89, 41.07], [2.79, 4.57, 37.81], [3.7, 2.89, 36.15], [2.79, 4.57, 34.49], [3.71, 2.92, 31.18], [2.8, 4.58, 29.5], [3.72, 2.88, 27.86]], "relaxed_positions_A": [[3.03, 0.46, 6.59], [4.66, 6.92, 7.01], [0.66, 4.1, 7.43], [3.69, 10.93, 7.53], [2.61, 1.32, 8.03], [1.75, 8.81, 7.62], [0.17, 7.81, 8.09], [2.81, 5.28, 8.01], [3.66, 2.92, 8.08], [0.7, 1.45, 8.27], [5.27, 12.52, 8.52], [2.9, 9.95, 8.75], [4.67, 8.91, 9.1], [5.56, 3.25, 8.82], [0.96, 6.52, 9.15], [3.14, 0.13, 9.34], [1.52, 11.08, 9.45], [4.48, 4.79, 9.76], [1.3, 3.92, 10.02], [3.95, 11.17, 10.25], [2.47, 8.63, 10.54], [4.81, 2.1, 10.64], [0.23, 5.6, 10.93], [0.78, 13.23, 10.86], [2.58, 12.29, 10.96], [0.18, 9.73, 11.29], [4.84, 7.16, 11.38], [2.07, 6.02, 11.57], [3.04, 3.6, 11.74], [5.39, 0.97, 11.97], [3.58, 13.45, 12.06], [2.94, 7.65, 12.04], [2.0, 11.12, 12.3], [5.4, 4.56, 12.41], [1.23, 2.04, 12.67], [4.02, 9.25, 12.99], [1.57, 8.47, 13.1], [4.36, 2.21, 13.42], [0.18, 13.16, 13.68], [3.59, 6.59, 13.79], [2.64, 10.11, 14.02], [2.01, 4.27, 14.05], [0.19, 3.32, 14.09], [2.6, 0.67, 14.37], [3.55, 11.69, 14.55], [0.76, 10.55, 14.68], [5.39, 8.1, 14.86], [2.99, 5.45, 15.15], [4.8, 4.5, 15.18], [5.43, 12.12, 15.21], [0.8, 2.18, 15.44], [2.98, 9.07, 15.55], [1.57, 6.56, 15.81], [4.36, 0.3, 16.14], [1.22, 12.99, 16.24], [4.02, 6.73, 16.56], [2.61, 4.22, 16.82], [4.79, 11.11, 16.93], [0.15, 1.17, 17.17], [0.78, 8.79, 17.19], [2.6, 7.84, 17.23], [0.2, 5.19, 17.52], [4.83, 2.74, 17.69], [2.04, 1.6, 17.82], [2.99, 12.62, 18.0], [5.39, 9.97, 18.29], [3.58, 9.02, 18.32], [2.95, 3.18, 18.35], [2.0, 6.7, 18.58], [5.4, 0.13, 18.69], [1.23, 11.08, 18.95], [4.02, 4.82, 19.28], [1.57, 4.04, 19.38], [4.36, 11.25, 19.7], [0.2, 8.73, 19.97], [3.6, 2.16, 20.07], [2.65, 5.64, 20.33], [2.01, 13.31, 20.29], [0.21, 12.32, 20.41], [2.55, 9.69, 20.65], [3.52, 7.27, 20.81], [0.74, 6.12, 20.99], [5.41, 3.56, 21.09], [3.01, 1.0, 21.4], [4.82, 0.07, 21.5], [5.37, 7.69, 21.46], [0.76, 11.19, 21.75], [3.1, 4.65, 21.84], [1.63, 2.09, 22.13], [4.28, 9.36, 22.39], [1.12, 8.51, 22.61], [4.06, 2.18, 22.94], [2.46, 13.08, 22.91], [4.64, 6.74, 23.21], [0.02, 10.04, 23.57], [0.88, 4.35, 23.26], [2.68, 3.35, 23.62], [0.36, 0.75, 23.91], [4.84, 11.82, 24.19], [1.94, 10.36, 24.27], [2.79, 8.0, 24.44], [5.44, 5.48, 24.29], [3.83, 4.48, 24.74], [2.9, 11.98, 24.31], [1.87, 2.41, 24.87], [5.02, 9.11, 24.96], [1.02, 6.37, 25.29], [2.15, 12.95, 25.56], [0.07, 6.28, 50.92], [0.98, 4.6, 49.27], [0.07, 6.28, 47.61], [0.99, 4.6, 44.31], [0.07, 6.28, 42.65], [0.99, 4.6, 40.98], [5.65, 6.28, 37.72], [0.98, 4.6, 36.06], [5.65, 6.28, 34.4], [0.96, 4.61, 31.17], [0.04, 6.28, 29.49], [0.94, 4.57, 27.85], [0.07, 9.65, 50.92], [0.98, 7.97, 49.27], [0.07, 9.65, 47.61], [0.99, 7.96, 44.31], [0.07, 9.65, 42.65], [0.99, 7.96, 40.98], [5.65, 9.65, 37.72], [0.98, 7.96, 36.06], [5.65, 9.65, 34.4], [0.95, 7.94, 31.19], [0.03, 9.65, 29.56], [0.95, 8.0, 27.87], [2.86, 7.97, 50.92], [3.78, 6.28, 49.27], [2.86, 7.96, 47.61], [3.78, 6.28, 44.31], [2.87, 7.96, 42.65], [3.78, 6.28, 40.98], [2.86, 7.96, 37.72], [3.77, 6.28, 36.06], [2.86, 7.96, 34.4], [3.75, 6.27, 31.16], [2.83, 7.97, 29.52], [3.74, 6.29, 27.83], [0.07, 13.01, 50.92], [0.98, 11.33, 49.27], [0.07, 13.01, 47.61], [0.99, 11.33, 44.31], [0.07, 13.01, 42.65], [0.99, 11.33, 40.98], [5.65, 13.01, 37.72], [0.98, 11.33, 36.06], [5.65, 13.01, 34.4], [0.95, 11.31, 31.24], [0.05, 13.01, 29.59], [0.95, 11.33, 27.91], [2.86, 11.33, 50.92], [3.78, 9.65, 49.27], [2.86, 11.33, 47.61], [3.78, 9.65, 44.31], [2.87, 11.33, 42.65], [3.78, 9.65, 40.98], [2.86, 11.33, 37.72], [3.77, 9.65, 36.06], [2.86, 11.33, 34.4], [3.74, 9.63, 31.21], [2.83, 11.33, 29.57], [3.74, 9.68, 27.89], [0.07, 2.92, 50.92], [0.98, 1.24, 49.27], [0.07, 2.92, 47.61], [0.99, 1.23, 44.31], [0.07, 2.92, 42.65], [0.99, 1.23, 40.98], [5.65, 2.92, 37.72], [0.98, 1.23, 36.06], [5.65, 2.91, 34.4], [0.96, 1.25, 31.23], [0.03, 2.91, 29.54], [0.95, 1.21, 27.9], [2.86, 1.24, 50.92], [3.78, 13.01, 49.27], [2.86, 1.23, 47.61], [3.78, 13.01, 44.31], [2.87, 1.23, 42.65], [3.78, 13.01, 40.98], [2.86, 1.23, 37.72], [3.77, 13.01, 36.06], [2.86, 1.23, 34.4], [3.74, 13.02, 31.23], [2.83, 1.24, 29.55], [3.78, 13.01, 27.94], [2.86, 4.6, 50.92], [3.78, 2.92, 49.27], [2.86, 4.6, 47.61], [3.78, 2.91, 44.31], [2.87, 4.6, 42.65], [3.78, 2.92, 40.98], [2.86, 4.6, 37.72], [3.77, 2.91, 36.06], [2.86, 4.6, 34.4], [3.74, 2.94, 31.19], [2.83, 4.59, 29.49], [3.75, 2.89, 27.86]], "largest_force_eV_per_A": 0.048}, "notes_on_the_results": {"warnings": ["SrNb₂O₆'s bare levels, and so the dipole, are those of its partly filled plane, and may be far from a real surface's. So may the line-up, where the crystals hardly bond."]}, "run_times": ["structure search with the learned potential PET-MAD and D3 (204 atoms): 511 s on 16 vCPUs (AMD EPYC).", "r²SCAN+rVV10 potentials and edges of a bulk crystal in our DFT code, 2 runs (6 to 36 atoms): 5 to 17 s each on 16 vCPUs (AMD EPYC).", "HSE06 band edges of a bulk crystal in our DFT code (36 atoms): 12 s on 60 vCPUs (AMD EPYC).", "HSE06 band edges of a bulk crystal in our DFT code (6 atoms): 9 s on 16 vCPUs (AMD EPYC).", "r²SCAN+rVV10 relaxation of a slab in our DFT code, 3 runs (96 to 204 atoms): 155 to 1,492 s each on 16 vCPUs (Intel Xeon).", "r²SCAN+rVV10 single point of a slab in our DFT code, 3 runs (96 to 204 atoms): 123 to 401 s each on 16 vCPUs (Intel Xeon)."]}